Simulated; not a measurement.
{"material": "P-3m1 GeSb₄Te₇(0001) on P-3m1 Bi₄GeTe₇(0001)", "family": "junctions of semiconductors and insulators", "design": {"substrate": "Bi4GeTe7", "film": "GeSb4Te7", "fit": 1}, "method": "Our DFT code. r²SCAN+rVV10 with PAW at 480 eV and a dipole correction, on two stoichiometric slabs that meet at one interface, in vacuum. A metal's slab is about 12 Å thick, and another's about 18 to 22 Å, or less in the densest crystals. The learned potential PET-MAD, with D3, thins the strained film, relaxes each slab's far face, and searches the placings of a few stored endings. It moves a magnetic metal, and some other magnets, only as a whole, and those thin as a usual metal does. For up to three pairs of endings, DFT then relaxes up to 6 Å on each side of the interface, with the rest of the film rigid, and the same atoms of each slab alone. The values are those of the pair with the highest work of separation less the cost of its two cuts, which is the potential's less what the bare slabs gain in DFT. Band edges are the unstrained bulk crystals' in HSE06, plus spin–orbit shifts from r²SCAN in VASP where an element is as heavy as Cu (in a magnet, only with Se, Br, Te or I). They are lined up by the atoms' potentials in each slab's middle, and followed to the interface along any field there. Where a metal's carriers enter r²SCAN's own bands, they are read just behind the relaxed atoms. The crystals were relaxed once beforehand in VASP's r²SCAN+rVV10, and PET-MAD ranked their faces.", "check_against_measurements": {"summary": "The valence offsets were compared with published measurements on 103 pairs, whatever face was measured, and the conduction offsets on 40, many of them derived from measured gaps. They were 0.91 and 0.93 eV off (root mean square). Half of the valence offsets were within 0.38 eV, but 19 missed by over 1 eV, and the worst by 3.9 eV. Sorted afterwards, those with a face that is said to be made neutral by a partly filled plane, or with a warning of a field, did no better than predicting no change, and those with a gap of over 6 eV were about 1.2 eV off. The work and the dipole are unchecked. About a fifth of the library was added after this comparison: most of its magnets, ordered alloys and semimetals, every crystal of over 24 atoms, and those with Pr, Nd or a noble gas.", "properties": {"valence offset": {"bar": "missed, with a mean error in a change of 0.92 eV, against a bar of 0.35 and 1.76 for predicting no change", "least_change_taken_as_resolved": "0.95 eV"}, "conduction offset": {"bar": "missed, with a mean error in a change of 0.70 eV, against a bar of 0.35 and 1.42 for predicting no change", "least_change_taken_as_resolved": "0.95 eV"}}}, "no_result": "The band edges of bulk Bi₄GeTe₇ couldn't be calculated, so no DFT was run on the interface. The electrons did not reach self-consistency.", "run_times": ["structure search with the learned potential PET-MAD and D3 (24 atoms): 78 s on 16 vCPUs (AMD EPYC).", "r²SCAN+rVV10 potentials and edges of a bulk crystal in our DFT code, 2 runs (12 atoms): 7 to 17 s each on 16 vCPUs (AMD EPYC).", "HSE06 band edges of a bulk crystal in our DFT code, 2 runs (12 atoms): 29 to 36 s each on 16 vCPUs (AMD EPYC).", "a step, with no result, 2 runs: 393 to 416 s each on 16 vCPUs (AMD EPYC)."]}